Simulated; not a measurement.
{"formula": "Na8SnP4", "space_group": "Fd-3m", "property": "effective masses", "method": {"name": "r²SCAN without spin–orbit coupling or phonons, as the bare bands' conductivity masses, averaged over each edge's carriers at 300 K", "program": "The DFT code and BoltzTraP2 26.3.1", "known_error": "In our tests against HSE06 with spin–orbit coupling, r²SCAN's mean masses were 8% off for the electrons of 12 semiconductors and 13% off for the holes of nine, which were mostly too light."}, "notes": ["The distance to the next band is the least at one k-point, among the states within 0.1 eV of the edge.", "Coordinates of k are in the reciprocal axes of the conventional cell."], "values": {"electron_mass_mₑ": 0.22, "electron_density_of_states_mass_mₑ": 0.21, "effective_density_of_conduction_states_at_300_K_per_cm3": 2.4e+18, "conduction_bottom_at": "Γ", "distance_to_the_next_conduction_band_eV": 0.62, "hole_mass_mₑ": 2.9, "hole_density_of_states_mass_mₑ": 11, "effective_density_of_valence_states_at_300_K_per_cm3": 8.5e+20, "valence_top_at": "near k = (0.33, 0.33, 0)", "distance_to_the_next_valence_band_eV": 0.0}, "structure": {"origin_choice": 2, "cell": {"a": 13.6}, "sites": [["Na", "16c", 0, 0, 0], ["Na", "48f", 0.4005, 0.125, 0.125], ["Sn", "8a", 0.125, 0.125, 0.125], ["P", "32e", 0.2334, 0.2334, 0.2334]], "relaxed_in": "r²SCAN", "starting_structure": "a guess, made by putting other elements into another crystal's structure, and relaxing or resizing it with learned potentials"}, "ground_state": {"method": "r²SCAN", "program": "dft", "energy_above_hull_meV_per_atom": 0, "magnetic_order": "none"}, "notes_on_the_results": {"notes": ["The remaining notes are on the crystal's structure and ground state.", "At its size, the gap in r²SCAN is typically 20 to 40% too narrow, by our tests, and can be under half the real one."]}, "run_times": {"this_property": ["r²SCAN single point with band energies, 6 runs (26 atoms, 4×4×4 k-mesh): from 6 s (bands at 10 k-points) to 58 s (bands at 320 k-points) on 16 vCPUs, summing to 2.7 min.", "r²SCAN single point with band energies (26 atoms, 4×4×4 k-mesh, bands at 1 k-point): 13 s on 4 vCPUs (Intel Xeon).", "BoltzTraP2, band interpolation and Boltzmann transport (26 atoms, 9 bands, 219 irreducible k-points): 8 s on 4 vCPUs (AMD EPYC).", "Together these used 44 vCPU-minutes."]}}